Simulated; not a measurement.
{"reaction": "Hf(CH3O)4 + AlCl3 → Hf(CH3O)3Cl + Al(CH3O)Cl2", "what": "Exchange of ligands in the gas: CH3O on Hf changes places with Cl on the Al of AlCl3.", "about": "One reaction of two uncharged molecules in the gas. The first is a precursor for atomic layer or chemical vapour deposition, a fragment of one or the product of its earlier exchanges, and the other a co-reactant, etchant, by-product or radical that it may meet. Such reactions run where doses overlap, and are only analogues of those on a surface. The reaction was listed by rule, so the same pair may react faster in another way, and its molecules may never have been made. Each is taken as a monomer, though some, such as BH3 and many of Al's, dimerise. Formulas show which atoms are joined, and no multiple bonds.", "method": {"program": "PySCF 2.15.1, in Gaussian basis sets with density fitting. Elements beyond Kr have scalar-relativistic core potentials, and lighter ones no relativity.", "search": "The learned potential OrbMol-v2 searched each molecule's shapes, conformers and spins. It sought the path from random guesses with the bonds half made, and by drawing the free molecules together, and followed each saddle down on both sides. Isomers of one complex are taken to interconvert freely.", "structures": "The lowest few forms of each molecule and the lowest path's saddles were relaxed in ωB97X-D3(BJ), in def2-TZVP with def2-SVP on C and H. So were that path's intermediates, and the reactants' complex and the deepest one where the potential binds them by over 34 kJ/mol, in one whole spin. That functional also gave the harmonic vibrations (by finite differences), the dipoles, the Mayer bond orders and the Hirshfeld charges, whose free atoms are spherical, spin-restricted Hartree–Fock ones.", "energies": "Single points on those structures in def2-TZVPD, with no counterpoise correction. ωB97M-V is the main method, and each molecule has the spin that is lowest in it. Open shells are unrestricted, and so is a singlet saddle, pair's complex or molecule with a partly filled d shell, where ωB97X-D3(BJ) finds that lower. Those states were tested for stability only in that functional, from which the others start. The d⁰ molecules of Cr, Ru and Os were tested too, unless a doubt says otherwise, but are taken as open shells only where all four functionals prefer that by 8 kJ/mol or more, since exact exchange favours it. Other singlet molecules are restricted and untested. r²SCAN has no exact exchange, and usually puts barriers too low. Spin–orbit coupling is left out, but for the levels of free O, OH and halogen atoms, which are from separate first-order PBE0 runs in our DFT code.", "CCSD(T)": "On restricted Hartree–Fock orbitals with a frozen core, in def2-TZVPP, plus MP2's change on going to def2-QZVPP. It isn't extrapolated to a complete basis. Transition metals' outer s and p shells, and the d shells of Ga to Br and In to I, are correlated in these valence bases with no counterpoise correction, which overbinds their saddles and complexes (by up to 26 kJ/mol, or 39%, in a few tests in MP2).", "thermal_terms": "Ideal gases at 1 bar, of rigid rotors with unscaled harmonic vibrations, each in one conformer. The entropy of modes under about 100 cm⁻¹ is damped by Grimme's formula. All the methods share these terms.", "rates": "Transition-state theory from the free reactants over each saddle, with Eckart's tunnelling. That is in series with their meeting, as hard spheres 5 Å across, and with the products' parting, by detailed balance with such a meeting (or for a single product, with its falling apart at kT/h). They're forward rates, in the limit of high pressure, with any complex in a steady state. An error of 10 kJ/mol changes one eightfold at 300 °C. The shared entropies' error can be tenfold too, and isn't in the spread."}, "known_errors": ["Against measurements on small molecules, ωB97M-V missed three of our five marks. Its reaction enthalpies are off by 7 kJ/mol on average (8%) in 27 cases with no transition metal, which passed, and by 20 (24%) in 14 with one, which missed. Its 16 rates of abstraction are off threefold on average, which passed. Its 12 other rates are off twentyfold, and their changes between like cases by 106%, which missed. The worst are its only two of transition metals: Ti(NMe2)4 with NH3 is ten million times too slow, for no known reason, and Fe(CO)4 with H2, which changes spin, 20,000 times too fast. Its 20 activation energies are off by 7 kJ/mol (42%), which missed. In that order CCSD(T), which lacks that Ti case, is off by 6%, 16%, elevenfold, eightfold and 21%. Four more cases have no calculated rate. Nearly all the rates are of silanes and germanes, and none is of Mo, W, Ru, Rh or Ir, nor of an exchange between centres, a silylation, an addition to an oxo or a transfer of O.", "In 47 random cases with a rate, most of them small, a separate search from other random starts gave one over ten times higher in 1 (2%), by 300,000 times, and over ten times lower in 2.", "DFT refines only the potential's lowest saddle for a stage, unless that fails. "], "molecules": {"Hf(CH3O)4": {"spin": "singlet", "reacting_bonds": ["Hf–O 1.93 Å, order 0.98"], "charges_e": ["Hf +0.88"], "dipole_D": 0.02, "symmetry_number": 12}, "AlCl3": {"spin": "singlet", "reacting_bonds": ["Al–Cl 2.07 Å, order 1.27"], "charges_e": ["Al +0.54"], "dipole_D": 0.0, "symmetry_number": 6}, "Hf(CH3O)3Cl": {"spin": "singlet", "reacting_bonds": ["Hf–Cl 2.38 Å, order 0.97"], "charges_e": ["Hf +0.82"], "dipole_D": 3.66, "symmetry_number": 3}, "Al(CH3O)Cl2": {"spin": "singlet", "reacting_bonds": ["Al–O 1.67 Å, order 1.25"], "charges_e": ["Al +0.60"], "dipole_D": 1.83, "symmetry_number": 1}}, "reaction_enthalpy_at_298_K_kJ_mol": {"ωB97M-V": -22.4, "PW6B95-D3(BJ)": -21.8, "PBE0-D3(BJ)": -21.5, "r²SCAN-D4": -23.7, "CCSD(T)": -21.0, "range": "2.7 kJ/mol, 12% of their mean size", "signs": "agree"}, "of_which_zero_point_kJ_mol": 3.2, "reaction_entropy_at_298_K_J_mol_K": 15.5, "ωB97M-V_reaction_free_energy_at_1_bar_kJ_mol": {"100 °C": -28.6, "200 °C": -30.7, "300 °C": -33.0, "400 °C": -35.3}, "paths": [{"whole_spin": "singlet", "tries": 88, "path": "The lowest found. A lower one may exist.", "stages": [{"no_barrier": "On the potential the free reactants can fall together into an intermediate with both the old and the new bonds with no barrier. ωB97X-D3(BJ) single points at 24 places on that approach, from +3 to -235 kJ/mol over those molecules in their lowest spins, show none over 4 kJ/mol, though one between two of them wouldn't show, and that functional and basis tend to bind more than ωB97M-V does."}, {"no_barrier": "On the potential the free products can fall together into an intermediate with both the old and the new bonds with no barrier. ωB97X-D3(BJ) single points at 27 places on that approach, from +3 to -204 kJ/mol over those molecules in their lowest spins, show none over 4 kJ/mol, though one between two of them wouldn't show, and that functional and basis tend to bind more than ωB97M-V does."}], "lowest_complexes_found": [{"what": "the products' complex", "enthalpy_over_the_free_reactants_at_298_K_kJ_mol": {"ωB97M-V": -257.6, "PW6B95-D3(BJ)": -251.1, "PBE0-D3(BJ)": -250.1, "r²SCAN-D4": -254.3, "range": "7.5 kJ/mol, 3% of their mean size", "signs": "agree"}, "entropy_at_298_K_J_mol_K": -180.8, "parting": ["Hf–O 2.19 Å, order 0.45", "Al–Cl 4.72 Å, order 0.00"], "forming": ["Hf–Cl 2.40 Å, order 0.97", "Al–O 1.78 Å, order 0.76"], "other_bonds_between_the_two": ["O–Al 1.79 Å, order 0.73"], "charge_on_the_first_reactants_atoms_e": 0.28}, {"what": "an intermediate with both the old and the new bonds", "enthalpy_over_the_free_reactants_at_298_K_kJ_mol": {"ωB97M-V": -197.5, "PW6B95-D3(BJ)": -193.5, "PBE0-D3(BJ)": -192.8, "r²SCAN-D4": -195.6, "range": "4.7 kJ/mol, 2% of their mean size", "signs": "agree"}, "entropy_at_298_K_J_mol_K": -178.5, "parting": ["Hf–O 2.14 Å, order 0.50", "Al–Cl 2.18 Å, order 0.86"], "forming": ["Hf–Cl 2.75 Å, order 0.31", "Al–O 1.80 Å, order 0.72"], "charge_on_the_first_reactants_atoms_e": 0.16}]}], "rates": {"no_saddle": "The methods enter only by the reaction's free energy, so their agreement says nothing of the rate's error.", "°C": [100, 200, 300, 400], "log10_rate_constant_cm3_per_molecule_and_s": {"hard spheres": [-9.6, -9.6, -9.5, -9.5]}, "ωB97M-V_log10_chance_per_collision": [0.0, 0.0, 0.0, 0.0], "ωB97M-V_limited_at_300_°C_by": "the reactants' meeting, so this is only a ceiling, and the need to line up can make the real rate far lower"}, "doubts": ["Some of these results are doubtful; see the notes after them."], "notes_on_the_results": {"doubts": ["At 100 °C and 1 bar a complex's free energy in ωB97M-V is 161 kJ/mol under both the free reactants' and the products'. So once collisions have cooled it the pair can be held there, and the products may come far more slowly than this rate, which counts only free reactants."]}, "run_times": ["search over shapes, conformers and spins, with the learned potential OrbMol-v2, 4 runs (4 to 21 atoms): 13 to 63 s each on 4 vCPUs (AMD EPYC).", "ωB97X-D3(BJ) relaxations and vibrations, and single points in four functionals, in PySCF, 3 runs (8 to 21 atoms): 196 to 1,650 s each on 8 vCPUs (AMD EPYC).", "ωB97X-D3(BJ) relaxations and vibrations, and single points in four functionals, in PySCF (4 atoms): 68 s on 4 vCPUs (AMD EPYC).", "search for a reaction's path, with the learned potential OrbMol-v2 (25 atoms): 1,042 s on 16 vCPUs (AMD EPYC).", "ωB97X-D3(BJ) single points along a path, in PySCF, 2 runs (25 atoms): 827 to 1,122 s each on 32 vCPUs (AMD EPYC).", "ωB97X-D3(BJ) relaxation of a complex, its vibrations, and single points in four functionals, in PySCF, 2 runs (25 atoms): 2,257 to 2,630 s each on 32 vCPUs (AMD EPYC).", "CCSD(T) in a triple-zeta basis, and MP2 in that and a quadruple-zeta one, in PySCF, 2 runs (17 to 21 atoms): 2,872 to 6,277 s each on 32 vCPUs (AMD EPYC).", "CCSD(T) in a triple-zeta basis, and MP2 in that and a quadruple-zeta one, in PySCF (4 atoms): 81 s on 4 vCPUs (AMD EPYC).", "CCSD(T) in a triple-zeta basis, and MP2 in that and a quadruple-zeta one, in PySCF (8 atoms): 258 s on 8 vCPUs (AMD EPYC)."]}